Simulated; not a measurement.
{"reaction": "SiH(CH3)2(N(CH3)2) + AlH3 → SiH2(CH3)(N(CH3)2) + AlH2(CH3)", "what": "Exchange of ligands in the gas: CH3 on Si changes places with H on the Al of AlH3.", "about": "One reaction of two uncharged molecules in the gas. The first is a precursor for atomic layer or chemical vapour deposition, a fragment of one or the product of its earlier exchanges, and the other a co-reactant, etchant, by-product or radical that it may meet. Such reactions run where doses overlap, and are only analogues of those on a surface. The reaction was listed by rule, so the same pair may react faster in another way, and its molecules may never have been made. Each is taken as a monomer, though some, such as BH3 and many of Al's, dimerise. Formulas show which atoms are joined, and no multiple bonds.", "method": {"program": "PySCF 2.15.1, in Gaussian basis sets with density fitting. Elements beyond Kr have scalar-relativistic core potentials, and lighter ones no relativity.", "search": "The learned potential OrbMol-v2 searched each molecule's shapes, conformers and spins. It sought the path from random guesses with the bonds half made, and by drawing the free molecules together, and followed each saddle down on both sides. Isomers of one complex are taken to interconvert freely.", "structures": "The lowest few forms of each molecule and the lowest path's saddles were relaxed in ωB97X-D3(BJ), in def2-TZVP with def2-SVP on C and H. So were that path's intermediates, and the reactants' complex and the deepest one where the potential binds them by over 34 kJ/mol, in one whole spin. That functional also gave the harmonic vibrations (by finite differences), the dipoles, the Mayer bond orders and the Hirshfeld charges, whose free atoms are spherical, spin-restricted Hartree–Fock ones.", "energies": "Single points on those structures in def2-TZVPD, with no counterpoise correction. ωB97M-V is the main method, and each molecule has the spin that is lowest in it. Open shells are unrestricted, and so is a singlet saddle, pair's complex or molecule with a partly filled d shell, where ωB97X-D3(BJ) finds that lower. Those states were tested for stability only in that functional, from which the others start. The d⁰ molecules of Cr, Ru and Os were tested too, unless a doubt says otherwise, but are taken as open shells only where all four functionals prefer that by 8 kJ/mol or more, since exact exchange favours it. Other singlet molecules are restricted and untested. r²SCAN has no exact exchange, and usually puts barriers too low. Spin–orbit coupling is left out, but for the levels of free O, OH and halogen atoms, which are from separate first-order PBE0 runs in our DFT code.", "CCSD(T)": "On restricted Hartree–Fock orbitals with a frozen core, in def2-TZVPP, plus MP2's change on going to def2-QZVPP. It isn't extrapolated to a complete basis. Transition metals' outer s and p shells, and the d shells of Ga to Br and In to I, are correlated in these valence bases with no counterpoise correction, which overbinds their saddles and complexes (by up to 26 kJ/mol, or 39%, in a few tests in MP2).", "thermal_terms": "Ideal gases at 1 bar, of rigid rotors with unscaled harmonic vibrations, each in one conformer. The entropy of modes under about 100 cm⁻¹ is damped by Grimme's formula. All the methods share these terms.", "rates": "Transition-state theory from the free reactants over each saddle, with Eckart's tunnelling. That is in series with their meeting, as hard spheres 5 Å across, and with the products' parting, by detailed balance with such a meeting (or for a single product, with its falling apart at kT/h). They're forward rates, in the limit of high pressure, with any complex in a steady state. An error of 10 kJ/mol changes one eightfold at 300 °C. The shared entropies' error can be tenfold too, and isn't in the spread."}, "known_errors": ["Against measurements on small molecules, ωB97M-V missed three of our five marks. Its reaction enthalpies are off by 7 kJ/mol on average (8%) in 27 cases with no transition metal, which passed, and by 20 (24%) in 14 with one, which missed. Its 16 rates of abstraction are off threefold on average, which passed. Its 12 other rates are off twentyfold, and their changes between like cases by 106%, which missed. The worst are its only two of transition metals: Ti(NMe2)4 with NH3 is ten million times too slow, for no known reason, and Fe(CO)4 with H2, which changes spin, 20,000 times too fast. Its 20 activation energies are off by 7 kJ/mol (42%), which missed. In that order CCSD(T), which lacks that Ti case, is off by 6%, 16%, elevenfold, eightfold and 21%. Four more cases have no calculated rate. Nearly all the rates are of silanes and germanes, and none is of Mo, W, Ru, Rh or Ir, nor of an exchange between centres, a silylation, an addition to an oxo or a transfer of O.", "In 47 random cases with a rate, most of them small, a separate search from other random starts gave one over ten times higher in 1 (2%), by 300,000 times, and over ten times lower in 2.", "DFT refines only the potential's lowest saddle for a stage, unless that fails. "], "molecules": {"SiH(CH3)2(N(CH3)2)": {"spin": "singlet", "reacting_bonds": ["Si–C 1.87 Å, order 1.12"], "charges_e": ["Si +0.39"], "dipole_D": 0.85, "symmetry_number": 1}, "AlH3": {"spin": "singlet", "reacting_bonds": ["Al–H 1.59 Å, order 0.95"], "charges_e": ["Al +0.49"], "dipole_D": 0.0, "symmetry_number": 6}, "SiH2(CH3)(N(CH3)2)": {"spin": "singlet", "reacting_bonds": ["Si–H 1.49 Å, order 0.95"], "charges_e": ["Si +0.36"], "dipole_D": 1.14, "symmetry_number": 1}, "AlH2(CH3)": {"spin": "singlet", "reacting_bonds": ["Al–C 1.95 Å, order 1.07"], "charges_e": ["Al +0.52"], "dipole_D": 0.82, "symmetry_number": 2}}, "reaction_enthalpy_at_298_K_kJ_mol": {"ωB97M-V": 3.5, "PW6B95-D3(BJ)": 1.1, "PBE0-D3(BJ)": 2.4, "r²SCAN-D4": 1.2, "CCSD(T)": 3.3, "range": "2.4 kJ/mol, of values near zero", "signs": "too near zero to tell"}, "of_which_zero_point_kJ_mol": 2.0, "reaction_entropy_at_298_K_J_mol_K": 22.6, "ωB97M-V_reaction_free_energy_at_1_bar_kJ_mol": {"100 °C": -4.7, "200 °C": -6.5, "300 °C": -8.2, "400 °C": -9.9}, "paths": [{"whole_spin": "singlet", "tries": 176, "path": "The lowest found. A lower one may exist.", "stages": [{"saddle_between": "the reactants' complex and the products' complex, by descents on the potential, whose saddle is like this one", "imaginary_mode_cm-1": "194i", "enthalpy_over_the_free_reactants_at_298_K_kJ_mol": {"ωB97M-V": 54.6, "PW6B95-D3(BJ)": 41.3, "PBE0-D3(BJ)": 38.0, "r²SCAN-D4": 36.7, "CCSD(T)": 55.5, "range": "18.8 kJ/mol, 42% of their mean size", "signs": "agree"}, "of_which_zero_point_kJ_mol": 15.9, "entropy_at_298_K_J_mol_K": -170.4, "parting": ["Si–C 2.30 Å, order 0.49", "Al–H 1.65 Å, order 0.48"], "forming": ["Si–H 1.70 Å, order 0.37", "Al–C 2.06 Å, order 0.67"], "other_bonds_between_the_two": ["Si–Al 2.62 Å, order 0.27"], "charge_on_the_first_reactants_atoms_e": 0.09, "structure_Å": "C 0.00 0.00 0.00; H -1.05 -0.32 -0.16; H 0.18 0.90 -0.61; H 0.66 -0.80 -0.38; N 0.25 0.27 1.40; C -0.05 -0.88 2.24; H 0.11 -0.64 3.30; H -1.10 -1.20 2.11; H 0.60 -1.75 1.99; Si 0.93 1.71 2.05; H 0.96 1.27 3.47; C 2.66 2.28 1.63; H 2.73 3.38 1.63; H 3.39 1.88 2.34; H 2.93 1.94 0.61; C -0.07 3.48 3.14; H -0.50 4.50 3.16; H -0.76 2.86 3.73; H 0.88 3.59 3.68; Al -0.41 3.78 1.13; H -1.96 3.58 0.84; H 0.38 2.42 0.61; H 0.45 5.01 0.63"}], "lowest_complexes_found": [{"what": "the reactants' complex", "enthalpy_over_the_free_reactants_at_298_K_kJ_mol": {"ωB97M-V": -125.1, "PW6B95-D3(BJ)": -124.1, "PBE0-D3(BJ)": -125.1, "r²SCAN-D4": -127.3, "range": "3.2 kJ/mol, 3% of their mean size", "signs": "agree"}, "entropy_at_298_K_J_mol_K": -170.5, "parting": ["Si–C 1.85 Å, order 1.17", "Al–H 1.61 Å, order 0.94"], "forming": ["Si–H 3.25 Å, order 0.00", "Al–C 3.48 Å, order 0.00"], "other_bonds_between_the_two": ["N–Al 2.04 Å, order 0.51"], "charge_on_the_first_reactants_atoms_e": 0.32}]}], "rates": {"°C": [100, 200, 300, 400], "log10_rate_constant_cm3_per_molecule_and_s": {"ωB97M-V": [-23.0, -21.2, -20.1, -19.2], "PW6B95-D3(BJ)": [-21.1, -19.8, -18.9, -18.2], "PBE0-D3(BJ)": [-20.7, -19.4, -18.6, -17.9], "r²SCAN-D4": [-20.5, -19.3, -18.4, -17.8], "CCSD(T)": [-23.1, -21.3, -20.2, -19.3], "range": [2.6, 2.0, 1.8, 1.5]}, "ωB97M-V_log10_chance_per_collision": [-13.6, -11.9, -10.8, -10.0], "ωB97M-V_limited_at_300_°C_by": "a saddle", "ωB97M-V_tunnelling_factor_at_the_highest_saddle": [1.0, 1.0, 1.0, 1.0]}, "run_times": ["search over shapes, conformers and spins, with the learned potential OrbMol-v2, 4 runs (4 to 19 atoms): 13 to 49 s each on 4 vCPUs (AMD EPYC, Intel Xeon).", "ωB97X-D3(BJ) relaxations and vibrations, and single points in four functionals, in PySCF, 2 runs (16 to 19 atoms): 295 to 431 s each on 8 vCPUs (AMD EPYC).", "ωB97X-D3(BJ) relaxations and vibrations, and single points in four functionals, in PySCF, 2 runs (4 to 7 atoms): 15 to 45 s each on 4 vCPUs (AMD EPYC).", "search for a reaction's path, with the learned potential OrbMol-v2, 2 runs (23 atoms): 917 to 1,068 s each on 16 vCPUs (AMD EPYC).", "ωB97X-D3(BJ) saddle search and vibrations, and single points in four functionals, in PySCF (23 atoms): 1,404 s on 8 vCPUs (AMD EPYC).", "ωB97X-D3(BJ) relaxation of a complex, its vibrations, and single points in four functionals, in PySCF (23 atoms): 1,327 s on 8 vCPUs (Intel Xeon).", "CCSD(T) in a triple-zeta basis, and MP2 in that and a quadruple-zeta one, in PySCF (23 atoms): 4,660 s on 32 vCPUs (AMD EPYC).", "CCSD(T) in a triple-zeta basis, and MP2 in that and a quadruple-zeta one, in PySCF, 2 runs (16 to 19 atoms): 469 to 1,846 s each on 16 vCPUs (AMD EPYC, Intel Xeon).", "CCSD(T) in a triple-zeta basis, and MP2 in that and a quadruple-zeta one, in PySCF, 2 runs (4 to 7 atoms): 7 to 32 s each on 4 vCPUs (AMD EPYC)."]}